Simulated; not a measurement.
{"film": "amorphous In–Ga oxide (In:Ga = 3:1)", "defect": "one added Cl", "series": "Added Cl atoms in amorphous In–Ga oxide (In:Ga = 3:1), from site to site", "method": "Plane-wave PAW DFT in our DFT code, at the one k-point (¼, ¼, ¼) and at the film's own fixed lattice. r²SCAN found the structures, with the middle of a smooth cutoff at 330 eV in the searches and then at 540 eV. HSE06, DD-PBE0 and HISS are single points at those structures, at 510 eV. DD-PBE0 has 1/ε∞ = 0.255 of exact exchange, by the film's calculated ε∞, and HISS is a double range-separated hybrid. An even number of electrons was relaxed without spin, and then tested for a lower magnetic state in r²SCAN, but not in the hybrids. \"HSE06, relaxed\" is no single point, but has each structure converged again in HSE06. At each charge DFT relaxed starting structures about the site. Where a first round of those gave a form of the wanted sort, with an even number of electrons, a learned potential proposed more. The lowest form of that sort was taken, which needn't be the lowest in the cell. Where hops were searched, it then settled, step by step, into any lower minimum that it reaches with its charge kept, either over less than 0.2 eV or, if that minimum is no hop away, by a way no higher than its lowest hop. The film wasn't annealed about it. Only the ion Cl⁻ was searched, between the film's atoms or in the place of an O that it pushes out. The first starts lay within about 3.5 Å of the chosen O, and were followed wherever they relaxed to. A hop moves the defect by over 1.5 Å, or changes which anions are bonded to each other. It keeps its charge all the way, and in r²SCAN has a barrier back of at least 0.15 eV. Ways on which the charge leaves for a band weren't aimed at, and don't count. A move of under 2.5 Å counts only if the ion both loses a metal and gains one. Changing places with an O was hardly searched. A hop may only cross the void that it's in, and leaving that can take several times as much, so the lowest doesn't show how mobile it is. A hop's barrier is r²SCAN's highest saddle over the start, with no zero-point energy or correction for images. Where it has several, those within 0.1 eV of that one were tested too, and some lower ones, as where its prefactor is large. Its rate adds the waiting time over any of them that lengthens the wait by a quarter or more in some method. An untested one may still be the slowest. A rate is along that one way, and counts no time in any minimum but the start. A hop's end may fall further. A single hop may be undone, so these aren't the activation energies of diffusion. Climbing-image nudged elastic bands (NEBs) ran towards the likeliest neighbouring minima. A saddle was sought at each hump, and any that converged was relaxed down both sides, until saddles, or NEBs with no hump, joined the two ends, or a few rounds had run. The lowest hops found are given, with each sort of end in turn. Rates are from harmonic transition-state theory with quantum modes and no thermal expansion, times Skodje and Truhlar's tunnelling factor for a parabolic barrier. A prefactor is one saddle's rate divided by exp(−barrier/kT), so it includes the zero-point energy, which the barrier leaves out. Every method's rate has r²SCAN's prefactor, in which any other mode within 15 cm⁻¹ of zero counts as 15. The modes are the whole cell's, at the lower cutoff. Structures and charges are r²SCAN's. A way that was still unjoined after a few rounds of NEBs was dropped, unless those put it under every joined hop, in which case more were run. In, Ga and Zn count as bonded to O, F or N within 2.65, 2.35 and 2.5 Å, and to Cl within 0.35 more. Two anions are bonded within 2.1 Å, or 2.3 with Cl. A metal's count of O leaves out an added O₂. Its bond to O is broken or made if it passes that length by 0.15 Å on both sides.", "film's_making": "The film is modelled by 8 cubic, periodic and stoichiometric cells of 180 atoms, with no surface and no hydrogen of their own. A learned potential cooled each from a melt, at 10 K/ps from 1,900 to 700 K, at no pressure. r²SCAN relaxed the cells to zero pressure, though a cube keeps a shear stress of about 1 GPa, and aged them: it put a vacancy (neutral, and +2) or a proton at each O, or a hydride beside each metal atom, relaxed, undid that and relaxed again, and kept any form that was over 0.04 eV lower with no O–O or metal–metal bond. A wider search can still find lower ones. A sputtered or ALD film isn't made so, and its structure may differ.", "known_errors": "At 14 sites of seven such defects in two compositions, r²SCAN's search was repeated with about twice the starts and paths. Two, of F and Cl in an O's place, found lower starts and hadn't ended. Of the others' 14 lowest barriers, eight stayed within 0.05 eV, and six fell, by 3 to 23%, so a lower hop is often missed. Converged again in cells four times as large, in r²SCAN at the lower cutoff, 13 barriers moved by 0.06 eV (root mean square; 4% of their mean), and one of them by about 20%. Another, which moves 26 atoms, didn't converge there. At the same structures, 94 r²SCAN barriers, none of them O₂'s, differed in VASP by 0.05 eV (root mean square; 4% of their mean), and the oxide ion's by 9%. Against the RPA at the same structures, 131 barriers of F, Cl, N₂ and the oxide ion differed by 8% in r²SCAN, 4% in HSE06, 5% in DD-PBE0 and 14% in HISS (root mean squares, over their mean of 1.3 eV). These defects' prefactors weren't tested, and nor was the harmonic approximation.", "lab_check": "We know of no measured barrier or rate that is surely this defect's, so these values are unchecked.", "cell": {"atoms": "In54 Ga18 O108", "side_Å": 13.26, "film's_density_g/cm³": 6.51}, "site": "cell 4, site 170, an O that was chosen at random, apart from its cell's others", "charges": [{"charge": "−1", "start": {"it_is": "a chloride ion", "its_anions": [{"atom": "Cl", "its_metals_(and_how_many_O_each_has)": "In at 2.54 Å (5 O), In at 2.60 Å (4 O), In at 2.90 Å (5 O)", "Bader_charge_e": -0.68}]}, "search": "42 relaxations at neighbouring places, 30 NEBs and 27 saddles, some of which may be the same", "hops": [{"hop": "Cl moves to another place", "its_move_Å": 1.69, "its_metals": {"kept": "In", "lost": "In2", "gained": "Ga"}, "saddles_on_the_way": 2, "at_the_highest": "a rearrangement on the way", "film's_change": {"furthest_move": "Cl by 1.69 Å", "move_over_0.5_Å": "1 Cl, 3 O and 1 Ga", "bonds_broken": "1 In–O and 1 Ga–O", "bonds_made": "1 In–O and 1 Ga–O"}, "saddle": {"its_unstable_mode_moves_most": "O", "its_anions": [{"atom": "Cl", "its_metals_(and_how_many_O_each_has)": "Ga at 2.42 Å (4 O), In at 2.52 Å (4 O), In at 2.99 Å (6 O)", "Bader_charge_e": -0.66}], "moving_O's_metals": "In at 2.00 Å (4 O), In at 2.05 Å (5 O)", "atoms_within_3.5_Å_of_the_moving_O_xyz": "O 0.00 0.00 0.00; In -1.98 0.24 0.18; In 1.01 -0.72 1.63; O -0.13 -0.77 -2.64; O 1.78 1.67 -1.42; O 0.54 -2.65 0.86; Ga 0.81 2.76 -0.29; O 2.78 0.23 0.95; In -0.63 -2.80 -0.90; O -2.34 -1.89 0.19; Cl -1.32 1.92 1.93; O 1.30 2.65 1.41; In 0.51 1.21 -3.05; Ga 3.23 0.41 -0.90; O -2.93 0.19 -1.69", "imaginary_wavenumber_cm⁻¹": 86}, "end": {"it_is": "a chloride ion", "its_anions": [{"atom": "Cl", "its_metals_(and_how_many_O_each_has)": "In at 2.42 Å (4 O), Ga at 2.57 Å (4 O)", "Bader_charge_e": -0.65}]}, "end_over_the_start_eV": {"r²SCAN": 0.24, "HSE06": 0.13, "DD-PBE0": 0.13, "HISS": 0.09, "HSE06, relaxed": 0.15}, "barrier_eV": {"r²SCAN": 0.46, "HSE06": 0.39, "DD-PBE0": 0.4, "HISS": 0.39, "HSE06, relaxed": 0.42}, "barrier's_range_across_methods": {"eV": 0.07, "percent_of_their_mean": 16}, "zero-point_change_eV": 0.01, "rates": {"100 °C": {"prefactor_THz": 0.62, "log10_of_the_rate_per_second": {"r²SCAN": 5.6, "HSE06": 6.5, "DD-PBE0": 6.4, "HISS": 6.5, "HSE06, relaxed": 6.2}, "range_in_decades": 0.9}, "250 °C": {"prefactor_THz": 0.67, "log10_of_the_rate_per_second": {"r²SCAN": 7.4, "HSE06": 8.0, "DD-PBE0": 8.0, "HISS": 8.0, "HSE06, relaxed": 7.8}, "range_in_decades": 0.6}, "400 °C": {"prefactor_THz": 0.7, "log10_of_the_rate_per_second": {"r²SCAN": 8.4, "HSE06": 8.9, "DD-PBE0": 8.9, "HISS": 8.9, "HSE06, relaxed": 8.7}, "range_in_decades": 0.5}}}, {"hop": "Cl moves to another place", "its_move_Å": 2.14, "its_metals": {"kept": "In", "lost": "In2", "gained": "In"}, "saddles_on_the_way": 1, "film's_change": {"furthest_move": "Cl by 2.14 Å", "move_over_0.5_Å": "1 Cl, 6 O and 1 In", "bonds_broken": "3 In–O", "bonds_made": "3 In–O"}, "saddle": {"its_unstable_mode_moves_most": "O", "its_anions": [{"atom": "Cl", "its_metals_(and_how_many_O_each_has)": "In at 2.56 Å (5 O), In at 2.56 Å (4 O), In at 2.67 Å (4 O)", "Bader_charge_e": -0.64}], "moving_O's_metals": "Ga at 1.84 Å (4 O), In at 2.23 Å (5 O)", "atoms_within_3.5_Å_of_the_moving_O_xyz": "O 0.00 0.00 0.00; Ga -0.60 -1.58 0.72; In -0.50 1.76 1.28; O 0.63 0.61 2.64; In -2.18 -0.44 -1.68; In 2.14 -0.70 1.68; O 0.99 -2.35 1.20; O -1.53 -2.31 -0.70; In 2.20 -0.63 -1.76; Cl -2.03 1.94 -0.77; O 0.89 0.66 -2.72; In 1.23 2.39 -1.59; O -1.70 -1.47 2.22; O 0.76 3.07 0.27; O 3.02 1.20 -0.65", "imaginary_wavenumber_cm⁻¹": 125}, "end": {"it_is": "a chloride ion", "its_anions": [{"atom": "Cl", "its_metals_(and_how_many_O_each_has)": "In at 2.52 Å (5 O), In at 2.54 Å (5 O)", "Bader_charge_e": -0.66}]}, "end_over_the_start_eV": {"r²SCAN": 0.17, "HSE06": 0.06, "DD-PBE0": 0.05, "HISS": -0.05, "HSE06, relaxed": 0.09}, "barrier_eV": {"r²SCAN": 0.53, "HSE06": 0.46, "DD-PBE0": 0.45, "HISS": 0.41, "HSE06, relaxed": 0.49}, "barrier's_range_across_methods": {"eV": 0.12, "percent_of_their_mean": 27}, "zero-point_change_eV": 0.02, "rates": {"100 °C": {"prefactor_THz": 0.75, "log10_of_the_rate_per_second": {"r²SCAN": 4.7, "HSE06": 5.7, "DD-PBE0": 5.7, "HISS": 6.4, "HSE06, relaxed": 5.3}, "range_in_decades": 1.7}, "250 °C": {"prefactor_THz": 0.84, "log10_of_the_rate_per_second": {"r²SCAN": 6.8, "HSE06": 7.5, "DD-PBE0": 7.5, "HISS": 8.0, "HSE06, relaxed": 7.2}, "range_in_decades": 1.2}, "400 °C": {"prefactor_THz": 0.87, "log10_of_the_rate_per_second": {"r²SCAN": 8.0, "HSE06": 8.5, "DD-PBE0": 8.5, "HISS": 8.9, "HSE06, relaxed": 8.3}, "range_in_decades": 0.9}}}], "barriers_of_the_other_hops_that_were_found,_in_r²SCAN_at_the_lower_cutoff_eV": [1.73, 3.1], "notes": ["It also shifts to and from a neighbouring place, over less than 0.2 eV and with too low a barrier back to count as a hop.", "The search also has a saddle that r²SCAN converged from a structure to which HSE06 had carried a higher one."]}], "note_on_the_runs": "A run of rough relaxations has up to four, with the time of all and the steps of the longest.", "run_times": ["rough r²SCAN relaxations of a search, in our DFT code, 12 runs (181 atoms): 241 to 1,460 s each on 4 vCPUs (AMD EPYC, AMD EPYC 9755, Intel Xeon).", "rough r²SCAN bands, with their saddles and descents, in our DFT code, 30 runs (181 atoms): 281 to 9,016 s each on 4 vCPUs (AMD EPYC, AMD EPYC 9755, Intel Xeon).", "r²SCAN saddle search and single point, in our DFT code, 3 runs (181 atoms): 261 to 386 s each on 8 vCPUs (AMD EPYC, AMD EPYC 9755).", "HSE06 saddle search and single point, in our DFT code, 3 runs (181 atoms): 32 to 86 s each on one H100.", "a rough r²SCAN saddle and its descents, in our DFT code (181 atoms): 468 s on 4 vCPUs (AMD EPYC).", "single points in HSE06, DD-PBE0, HISS, with the search for lower states, in our DFT code, 4 runs (181 atoms): 43 to 76 s each on one H100.", "r²SCAN relaxation and single point, in our DFT code, 2 runs (181 atoms): 238 to 590 s each on 8 vCPUs (AMD EPYC 9755, Intel Xeon).", "HSE06 relaxation and single point, in our DFT code, 2 runs (181 atoms): 24 to 28 s each on one H100.", "the whole cell's rough r²SCAN force constants, by finite differences, in our DFT code, 3 runs (181 atoms): 211 to 243 s each on one H100."]}